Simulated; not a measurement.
{"material": "P-3m1 ZrS₂(0001) on I-42d MgGeP₂(110)", "family": "junctions of semiconductors and insulators", "design": {"substrate": "MgGeP2", "film": "ZrS2", "fit": 1}, "method": "One abrupt interface between two stoichiometric slabs in vacuum, at 0 K, with the film strained to the substrate. Indices are on the axes of each space group's standard setting. Each crystal was relaxed beforehand in r²SCAN+rVV10 in VASP. The learned potential PET-MAD ranked its faces and endings, and with D3 chose the arrangement, and but for magnetic metals and some other magnets set the film's thinning and inner displacements and each slab's far face, which DFT holds as they are. r²SCAN+rVV10 in our DFT code (PAW, 480 eV, dipole correction) relaxed up to 6 Å on each side of the interface, and the same atoms of each slab alone, for up to three pairs of endings. The values are those of the pair with the highest work of separation less the cost of its two cuts, which is the potential's less what the bare slabs gain in DFT. Band edges are those of the unstrained bulk crystals in HSE06, plus any spin–orbit shift from r²SCAN in VASP, lined up by the atoms' potentials in each slab's middle, and followed to the interface along any field there.", "check_against_measurements": {"summary": "The valence offsets were compared with published measurements on 103 pairs, whatever face was measured, and the conduction offsets on 40, many of them derived from measured gaps. They were 0.91 and 0.93 eV off (root mean square). Half of the valence offsets were within 0.38 eV, but 19 missed by over 1 eV, and the worst by 3.9 eV. Sorted afterwards, those with a face that is said to be made neutral by a partly filled plane, or with a warning of a field, did no better than predicting no change, and those with a gap of over 6 eV were about 1.2 eV off. The work and the dipole are unchecked. About a fifth of the library was added after this comparison: most of its magnets, ordered alloys and semimetals, every crystal of over 24 atoms, and those with Pr, Nd or a noble gas.", "properties": {"valence offset": {"bar": "missed, with a mean error in a change of 0.92 eV, against a bar of 0.35 and 1.76 for predicting no change", "least_change_taken_as_resolved": "0.95 eV"}, "conduction offset": {"bar": "missed, with a mean error in a change of 0.70 eV, against a bar of 0.35 and 1.42 for predicting no change", "least_change_taken_as_resolved": "0.95 eV"}}}, "known_limit": "Our DFT code often warns that a k-mesh, which is shifted off Γ, lacks the crystal's symmetry. For 107 bulk crystals with that warning, the HSE06 gaps were within 0.1 eV of VASP's. Its effect on the slabs is untested.", "warnings": ["Nothing tests how far the two crystals would react in time, or whether this interface could be grown. Other faces, endings or oxygen contents can give very different values."], "substrate": {"formula": "MgGeP2", "space_group": "I-42d", "lattice_lengths_A": [5.746, 5.746, 10.588], "face": "(110)", "cells_in_the_ending": 1, "outer_planes_before_relaxing": "MgGeP₂, MgGeP₂ at 2.2 Å", "on_the_relaxed_bare_face": "each element's outermost atom lies at a depth of 0.0 Å for P, 0.7 Å for Mg and 0.8 Å for Ge", "hse06_gap_eV": 2.09, "r2scan_rvv10_gap_without_spin_orbit_coupling_eV": 1.67, "spin_orbit_coupling_included": true, "bare_ionisation_energy_eV": 5.79, "bare_electron_affinity_eV": 3.71}, "film": {"formula": "ZrS2", "space_group": "P-3m1", "lattice_lengths_A": [3.678, 3.678, 5.856], "face": "(0001)", "cells_in_the_ending": 1, "outer_planes_before_relaxing": "S, Zr at 1.4 Å, S at 2.9 Å", "on_the_relaxed_bare_face": "each element's outermost atom lies at a depth of 0.0 Å for S and 1.4 Å for Zr", "note": "The lattice lengths are the unstrained crystal's, and the bare levels the strained film's.", "hse06_gap_eV": 1.67, "r2scan_rvv10_gap_without_spin_orbit_coupling_eV": 1.17, "spin_orbit_coupling_included": true, "bare_ionisation_energy_eV": 6.93, "bare_electron_affinity_eV": 5.26}, "fit": "7 cells of ZrS₂(0001) on 2 of MgGeP₂(110), with [1-100] along [1-11], in 86.0 Å² and 156 atoms; the film is strained by +4.8% and +0.1% in the plane and −1.4% along its normal", "values": {"valence_offset_eV": -0.9, "conduction_offset_eV": -1.31, "work_of_separation_J_per_m2": 0.32, "shortest_distance_across_A": 2.4, "interface_dipole_eV": 0.24, "alignment": "staggered (type II), with the lower conduction edge in ZrS₂ and the higher valence edge in MgGeP₂"}, "standard_errors": {}, "definitions": {"valence_offset_eV": "The film's valence edge less the substrate's.", "conduction_offset_eV": "The film's conduction edge less the substrate's.", "work_of_separation_J_per_m2": "The energy to part the interface into two relaxed slabs, with the film still strained.", "shortest_distance_across_A": "The shortest distance between an atom of the substrate and one of the film.", "interface_dipole_eV": "How far joining raises the film's levels against the substrate's, from where a common vacuum level puts them."}, "search": ["the learned potential PET-MAD, with D3's dispersion, relaxed 32 placings, and has a work of separation of 0.37 J/m² for this one", "MgGeP₂ ends, before relaxing and in one cell of its face, in MgGeP₂, MgGeP₂ at 2.2 Å", "ZrS₂ ends, before relaxing and in one cell of its face, in S, Zr at 1.4 Å, S at 2.9 Å"], "other_endings": [], "bonding": "shortest distance across 2.40 Å (S–Ge, the film's atom first); contacts within 1.17 times their covalent radii and 0.7 Å of both atoms' shortest: S–Ge 1.2 per nm² at 2.40 Å, S–Mg 3.5 per nm² at 2.57–2.81 Å, Zr–P 2.3 per nm² at 2.66–3.06 Å", "structure": {"cell_A": [[6.673, 0.0, 0.0], [3.221, 12.892, 0.0], [0.0, 0.0, 53.76]], "symbols": "P Mg Ge P P Mg Ge P P Mg Ge P P Mg Ge P P Mg Ge P P Mg Ge P P Mg Ge P P Mg Ge P P Mg Ge P P Mg Ge P P Mg Ge P P Mg Ge P P Mg Ge P P Mg Ge P P Mg Ge P P Mg Ge P P Mg Ge P P Mg Ge P S Zr S S Zr S S Zr S S Zr S S Zr S S Zr S S Zr S S Zr S S Zr S S Zr S S Zr S S Zr S S Zr S S Zr S S Zr S S Zr S S Zr S S Zr S S Zr S S Zr S S Zr S S Zr S S Zr S S Zr S S Zr S S Zr S S Zr S S Zr S", "substrate_atoms": 72, "positions_from_the_learned_potential_A": [[4.84, 3.84, 7.41], [5.19, 6.23, 8.08], [2.94, 3.09, 8.21], [2.57, 0.84, 7.78], [1.49, 4.1, 9.66], [5.8, 3.23, 9.72], [1.64, 6.43, 9.79], [5.57, 0.72, 9.98], [2.24, 0.7, 11.72], [2.47, 3.22, 11.87], [4.97, 6.44, 11.88], [4.86, 4.12, 11.95], [5.7, 0.9, 13.77], [1.61, 6.45, 13.89], [5.81, 3.22, 13.89], [1.35, 3.93, 14.01], [4.69, 3.93, 15.8], [4.95, 6.45, 15.92], [2.47, 3.22, 15.92], [2.36, 0.9, 16.04], [1.5, 4.13, 17.83], [5.81, 3.22, 17.95], [1.61, 6.45, 17.95], [5.55, 0.71, 18.08], [2.21, 0.72, 19.88], [2.47, 3.24, 20.01], [4.94, 6.43, 19.97], [4.84, 4.12, 20.06], [5.71, 0.92, 21.89], [8.22, 6.45, 22.09], [5.81, 3.25, 21.97], [1.37, 3.93, 22.23], [4.83, 3.86, 23.93], [6.62, 0.02, 24.05], [2.68, 3.17, 23.97], [2.32, 0.91, 24.33], [3.11, 10.29, 7.41], [3.46, 12.67, 8.08], [7.89, 9.53, 8.21], [7.52, 7.29, 7.78], [6.44, 10.55, 9.66], [4.07, 9.67, 9.72], [6.59, 12.88, 9.79], [3.84, 7.17, 9.98], [7.19, 7.14, 11.72], [7.41, 9.67, 11.87], [3.24, 12.89, 11.88], [3.13, 10.56, 11.95], [3.97, 7.35, 13.77], [6.56, 12.89, 13.89], [4.08, 9.67, 13.89], [6.3, 10.38, 14.01], [2.96, 10.38, 15.8], [3.22, 12.89, 15.92], [7.42, 9.67, 15.92], [7.31, 7.35, 16.04], [6.45, 10.57, 17.83], [4.08, 9.67, 17.95], [6.56, 12.89, 17.95], [3.82, 7.15, 18.08], [7.16, 7.13, 19.89], [7.43, 9.65, 19.96], [3.22, 12.87, 19.98], [3.11, 10.56, 20.12], [3.92, 7.31, 21.87], [3.35, 0.06, 22.07], [4.09, 9.61, 22.0], [6.27, 10.47, 22.06], [3.06, 10.33, 23.97], [4.83, 6.43, 24.05], [7.52, 9.54, 23.74], [7.17, 7.37, 24.19], [1.94, 2.37, 46.35], [0.83, 0.51, 44.95], [3.03, 0.52, 43.56], [1.88, 2.35, 40.63], [0.77, 0.5, 39.23], [2.98, 0.5, 37.83], [1.88, 2.35, 34.85], [0.77, 0.5, 33.45], [2.98, 0.5, 32.05], [1.87, 2.35, 29.34], [0.58, 0.54, 28.16], [2.82, 0.61, 26.42], [5.26, 4.21, 46.35], [4.15, 2.36, 44.95], [6.35, 2.36, 43.56], [5.2, 4.19, 40.63], [4.09, 2.35, 39.23], [6.3, 2.34, 37.83], [5.2, 4.19, 34.85], [4.09, 2.35, 33.45], [6.3, 2.34, 32.05], [5.08, 4.25, 29.28], [4.03, 2.41, 27.92], [6.25, 2.29, 26.59], [5.22, 7.89, 46.35], [4.11, 6.04, 44.95], [6.32, 6.04, 43.56], [5.17, 7.87, 40.63], [4.06, 6.03, 39.23], [6.27, 6.02, 37.83], [5.17, 7.87, 34.85], [4.06, 6.03, 33.45], [6.27, 6.02, 32.05], [5.32, 8.11, 28.46], [4.1, 6.09, 27.77], [6.14, 5.57, 26.3], [1.9, 6.05, 46.35], [7.47, 4.2, 44.95], [3.0, 4.2, 43.56], [1.85, 6.03, 40.63], [7.41, 4.19, 39.23], [2.95, 4.18, 37.83], [1.85, 6.03, 34.85], [7.41, 4.19, 33.45], [2.95, 4.18, 32.05], [1.79, 6.26, 28.83], [7.32, 4.16, 28.0], [2.74, 4.02, 26.38], [5.19, 11.57, 46.35], [4.08, 9.72, 44.95], [6.28, 9.72, 43.56], [5.13, 11.56, 40.63], [4.03, 9.71, 39.23], [6.23, 9.71, 37.83], [5.13, 11.56, 34.85], [4.03, 9.71, 33.45], [6.23, 9.71, 32.05], [5.01, 11.31, 28.81], [3.94, 9.75, 26.8], [6.38, 10.08, 25.82], [8.54, 9.73, 46.35], [7.43, 7.88, 44.95], [2.96, 7.88, 43.56], [8.49, 9.72, 40.63], [7.38, 7.87, 39.23], [2.91, 7.87, 37.83], [8.49, 9.72, 34.85], [7.38, 7.87, 33.45], [2.91, 7.87, 32.05], [8.61, 9.51, 28.43], [7.38, 7.73, 26.84], [3.24, 7.5, 25.83], [5.29, 0.52, 46.35], [7.4, 11.56, 44.95], [2.93, 11.57, 43.56], [5.23, 0.51, 40.63], [7.35, 11.55, 39.23], [9.55, 11.55, 37.83], [5.23, 0.51, 34.85], [7.35, 11.55, 33.45], [9.55, 11.55, 32.05], [5.01, 0.43, 29.29], [7.3, 11.5, 27.76], [9.4, 12.0, 26.33]], "relaxed_positions_A": [[4.84, 3.84, 7.41], [5.19, 6.23, 8.08], [2.94, 3.09, 8.21], [2.57, 0.84, 7.78], [1.49, 4.1, 9.66], [5.8, 3.23, 9.72], [1.64, 6.43, 9.79], [5.57, 0.72, 9.98], [2.24, 0.7, 11.72], [2.47, 3.22, 11.87], [4.97, 6.44, 11.88], [4.86, 4.12, 11.95], [5.7, 0.9, 13.77], [1.61, 6.45, 13.89], [5.81, 3.22, 13.89], [1.35, 3.93, 14.01], [4.69, 3.93, 15.8], [4.95, 6.45, 15.92], [2.47, 3.22, 15.92], [2.36, 0.9, 16.04], [1.5, 4.13, 17.83], [5.81, 3.22, 17.95], [1.61, 6.45, 17.95], [5.55, 0.71, 18.08], [2.19, 0.73, 19.84], [2.45, 3.26, 19.99], [4.94, 6.43, 19.99], [4.82, 4.12, 20.06], [5.71, 0.89, 21.88], [8.25, 6.51, 22.12], [5.79, 3.22, 21.97], [1.3, 4.01, 22.15], [4.75, 3.73, 23.95], [6.69, 0.04, 24.07], [2.69, 2.86, 23.53], [2.41, 0.81, 24.21], [3.11, 10.29, 7.41], [3.46, 12.67, 8.08], [7.89, 9.53, 8.21], [7.52, 7.29, 7.78], [6.44, 10.55, 9.66], [4.07, 9.67, 9.72], [6.59, 12.88, 9.79], [3.84, 7.17, 9.98], [7.19, 7.14, 11.72], [7.41, 9.67, 11.87], [3.24, 12.89, 11.88], [3.13, 10.56, 11.95], [3.97, 7.35, 13.77], [6.56, 12.89, 13.89], [4.08, 9.67, 13.89], [6.3, 10.38, 14.01], [2.96, 10.38, 15.8], [3.22, 12.89, 15.92], [7.42, 9.67, 15.92], [7.31, 7.35, 16.04], [6.45, 10.57, 17.83], [4.08, 9.67, 17.95], [6.56, 12.89, 17.95], [3.82, 7.15, 18.08], [7.16, 7.14, 19.89], [7.44, 9.66, 19.97], [3.22, 12.87, 19.98], [3.14, 10.54, 20.15], [3.99, 7.29, 21.94], [3.33, 0.08, 21.98], [4.12, 9.6, 22.07], [6.3, 10.46, 22.11], [3.09, 10.34, 24.05], [4.87, 6.32, 24.15], [7.52, 9.58, 23.84], [7.21, 7.4, 24.28], [2.13, 2.4, 46.7], [1.02, 0.54, 45.31], [3.22, 0.55, 43.91], [2.07, 2.38, 40.98], [0.96, 0.53, 39.58], [3.17, 0.53, 38.18], [2.07, 2.38, 35.2], [0.96, 0.53, 33.8], [3.17, 0.53, 32.4], [2.05, 2.42, 29.64], [0.99, 0.54, 28.31], [3.12, 0.67, 26.82], [5.45, 4.24, 46.7], [4.34, 2.38, 45.31], [6.54, 2.39, 43.91], [5.39, 4.22, 40.98], [4.28, 2.38, 39.58], [6.49, 2.37, 38.18], [5.39, 4.22, 35.2], [4.28, 2.38, 33.8], [6.49, 2.37, 32.4], [5.36, 4.32, 29.54], [4.27, 2.35, 28.23], [6.48, 2.3, 26.85], [5.42, 7.92, 46.7], [4.3, 6.07, 45.31], [6.51, 6.07, 43.91], [5.36, 7.9, 40.98], [4.25, 6.06, 39.58], [6.46, 6.05, 38.18], [5.36, 7.9, 35.2], [4.25, 6.06, 33.8], [6.46, 6.05, 32.4], [5.47, 8.1, 28.5], [4.23, 5.99, 27.97], [6.31, 5.52, 26.43], [2.1, 6.08, 46.7], [7.66, 4.23, 45.31], [3.19, 4.23, 43.91], [2.04, 6.06, 40.98], [7.6, 4.22, 39.58], [3.14, 4.21, 38.18], [2.04, 6.06, 35.2], [7.6, 4.22, 33.8], [3.14, 4.21, 32.4], [1.92, 6.35, 28.98], [7.58, 4.19, 28.17], [3.09, 4.03, 26.72], [5.38, 11.6, 46.7], [4.27, 9.75, 45.31], [6.48, 9.75, 43.91], [5.32, 11.59, 40.98], [4.22, 9.74, 39.58], [6.42, 9.74, 38.18], [5.32, 11.59, 35.2], [4.22, 9.74, 33.8], [6.42, 9.74, 32.4], [5.2, 11.2, 28.96], [4.03, 9.74, 26.89], [6.55, 10.15, 25.96], [8.74, 9.76, 46.7], [7.62, 7.91, 45.31], [3.16, 7.91, 43.91], [8.68, 9.75, 40.98], [7.57, 7.9, 39.58], [3.1, 7.9, 38.18], [8.68, 9.75, 35.2], [7.57, 7.9, 33.8], [3.1, 7.9, 32.4], [8.77, 9.5, 28.49], [7.48, 7.75, 26.9], [3.37, 7.45, 25.96], [5.48, 0.55, 46.7], [7.59, 11.59, 45.31], [3.12, 11.6, 43.91], [5.42, 0.54, 40.98], [7.54, 11.58, 39.58], [9.75, 11.58, 38.18], [5.42, 0.54, 35.2], [7.54, 11.58, 33.8], [9.75, 11.58, 32.4], [5.4, 0.38, 29.57], [7.49, 11.65, 27.98], [9.63, 12.07, 26.48]], "largest_force_eV_per_A": 0.069}, "run_times": ["structure search with the learned potential PET-MAD and D3 (156 atoms): 334 s on 16 vCPUs (AMD EPYC).", "r²SCAN+rVV10 potentials and edges of a bulk crystal in our DFT code, 2 runs (3 to 8 atoms): 5 to 11 s each on 16 vCPUs (AMD EPYC, Intel Xeon).", "HSE06 band edges of a bulk crystal in our DFT code, 2 runs (3 to 8 atoms): 8 to 10 s each on 16 vCPUs (AMD EPYC).", "r²SCAN+rVV10 relaxation of a slab in our DFT code, 3 runs (72 to 156 atoms): 18 to 1,366 s each on 16 vCPUs (AMD EPYC).", "r²SCAN+rVV10 single point of a slab in our DFT code, 3 runs (72 to 156 atoms): 26 to 123 s each on 16 vCPUs (AMD EPYC, Intel Xeon)."]}